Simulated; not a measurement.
{"material": "Pbcn MgNb₂O₆(010) on Fm-3m ZrO₂(110)", "family": "junctions of semiconductors and insulators", "design": {"substrate": "ZrO2 Fm-3m", "film": "MgNb2O6", "fit": 1}, "method": "One abrupt interface between two stoichiometric slabs in vacuum, at 0 K, with the film strained to the substrate. Indices are on the axes of each space group's standard setting. Each crystal was relaxed beforehand in r²SCAN+rVV10 in VASP. The learned potential PET-MAD ranked its faces and endings, and with D3 chose the arrangement, and but for magnetic metals and some other magnets set the film's thinning and inner displacements and each slab's far face, which DFT holds as they are. r²SCAN+rVV10 in our DFT code (PAW, 480 eV, dipole correction) relaxed up to 6 Å on each side of the interface, and the same atoms of each slab alone, for up to three pairs of endings. The values are those of the pair with the highest work of separation less the cost of its two cuts, which is the potential's less what the bare slabs gain in DFT. Band edges are those of the unstrained bulk crystals in HSE06, plus any spin–orbit shift from r²SCAN in VASP, lined up by the atoms' potentials in each slab's middle, and followed to the interface along any field there.", "check_against_measurements": {"summary": "The valence offsets were compared with published measurements on 103 pairs, whatever face was measured, and the conduction offsets on 40, many of them derived from measured gaps. They were 0.91 and 0.93 eV off (root mean square). Half of the valence offsets were within 0.38 eV, but 19 missed by over 1 eV, and the worst by 3.9 eV. Sorted afterwards, those with a face that is said to be made neutral by a partly filled plane, or with a warning of a field, did no better than predicting no change, and those with a gap of over 6 eV were about 1.2 eV off. The work and the dipole are unchecked. About a fifth of the library was added after this comparison: most of its magnets, ordered alloys and semimetals, every crystal of over 24 atoms, and those with Pr, Nd or a noble gas.", "properties": {"valence offset": {"bar": "missed, with a mean error in a change of 0.92 eV, against a bar of 0.35 and 1.76 for predicting no change", "least_change_taken_as_resolved": "0.95 eV"}, "conduction offset": {"bar": "missed, with a mean error in a change of 0.70 eV, against a bar of 0.35 and 1.42 for predicting no change", "least_change_taken_as_resolved": "0.95 eV"}}}, "known_limit": "Our DFT code often warns that a k-mesh, which is shifted off Γ, lacks the crystal's symmetry. For 107 bulk crystals with that warning, the HSE06 gaps were within 0.1 eV of VASP's. Its effect on the slabs is untested.", "warnings": ["Only those faces of MgNb₂O₆ that have small cells were tried, so it may have one of lower energy.", "Nothing tests how far the two crystals would react in time, or whether this interface could be grown. Other faces, endings or oxygen contents can give very different values."], "caution": "Some of these results are doubtful; see the notes after them.", "substrate": {"formula": "ZrO2", "space_group": "Fm-3m", "lattice_lengths_A": [5.081, 5.081, 5.081], "face": "(110)", "cells_in_the_ending": 1, "outer_planes_before_relaxing": "ZrO₂, ZrO₂ at 1.8 Å", "on_the_relaxed_bare_face": "each element's outermost atom lies at a depth of 0.0 Å for O and 0.3 Å for Zr", "hse06_gap_eV": 5.0, "r2scan_rvv10_gap_without_spin_orbit_coupling_eV": 3.89, "spin_orbit_coupling_included": true, "bare_ionisation_energy_eV": 6.54, "bare_electron_affinity_eV": 1.54}, "film": {"formula": "MgNb2O6", "space_group": "Pbcn", "lattice_lengths_A": [14.157, 5.684, 5.014], "face": "(010)", "cells_in_the_ending": 1, "outer_planes_before_relaxing": "O₆, MgNb₂ at 0.4 Å, MgNb₂ at 1.2 Å, O₆ at 1.6 Å", "on_the_relaxed_bare_face": "each element's outermost atom lies at a depth of 0.0 Å for O, 1.3 Å for Nb and 1.4 Å for Mg", "note": "The lattice lengths are the unstrained crystal's, and the bare levels the strained film's.", "hse06_gap_eV": 5.18, "r2scan_rvv10_gap_without_spin_orbit_coupling_eV": 4.09, "spin_orbit_coupling_included": true, "bare_ionisation_energy_eV": 9.2, "bare_electron_affinity_eV": 4.02}, "fit": "1 cell of MgNb₂O₆(010) on 4 of ZrO₂(110), with [001] along [001], in 73.0 Å² and 258 atoms; the film is strained by +1.5% and +1.3% in the plane and −1.1% along its normal", "values": {"valence_offset_eV": -0.75, "conduction_offset_eV": -0.57, "work_of_separation_J_per_m2": 1.86, "shortest_distance_across_A": 1.88, "interface_dipole_eV": 1.9, "alignment": "staggered (type II), with the lower conduction edge in MgNb₂O₆ and the higher valence edge in ZrO₂"}, "standard_errors": {}, "definitions": {"valence_offset_eV": "The film's valence edge less the substrate's.", "conduction_offset_eV": "The film's conduction edge less the substrate's.", "work_of_separation_J_per_m2": "The energy to part the interface into two relaxed slabs, with the film still strained.", "shortest_distance_across_A": "The shortest distance between an atom of the substrate and one of the film.", "interface_dipole_eV": "How far joining raises the film's levels against the substrate's, from where a common vacuum level puts them."}, "search": ["the learned potential PET-MAD, with D3's dispersion, relaxed 32 placings, and has a work of separation of 1.86 J/m² for this one", "ZrO₂ ends, before relaxing and in one cell of its face, in ZrO₂, ZrO₂ at 1.8 Å", "MgNb₂O₆ ends, before relaxing and in one cell of its face, in O₆, MgNb₂ at 0.4 Å, MgNb₂ at 1.2 Å, O₆ at 1.6 Å"], "other_endings": [], "bonding": "shortest distance across 1.88 Å (Nb–O, the film's atom first); contacts within 1.17 times their covalent radii and 0.7 Å of both atoms' shortest: Nb–O 4.1 per nm² at 1.88–2.61 Å, O–Zr 8.2 per nm² at 2.08–2.75 Å, Mg–O 1.4 per nm² at 2.16 Å", "structure": {"cell_A": [[0.0, 5.081, 0.0], [-14.37, 0.0, 0.0], [0.0, 0.0, 51.84]], "symbols": "Zr O O Zr O O Zr O O Zr O O Zr O O Zr O O Zr O O Zr O O Zr O O Zr O O Zr O O Zr O O Zr O O Zr O O Zr O O Zr O O Zr O O Zr O O Zr O O Zr O O Zr O O Zr O O Zr O O Zr O O Zr O O Zr O O Zr O O Zr O O Zr O O Zr O O Zr O O Zr O O Zr O O Zr O O Zr O O Zr O O Zr O O Zr O O Zr O O Zr O O Zr O O Zr O O Zr O O Zr O O O O O O O O Mg Nb Nb Nb Nb Mg O O O O O O O O O O O O Mg Nb Nb Nb Nb Mg O O O O O O O O O O O O Mg Nb Nb Nb Nb Mg O O O O O O O O O O O O Mg Nb Nb Nb Nb Mg O O O O O O O O O O O O Mg Nb Nb Nb Nb Mg O O O O O O O O O O O O Mg Nb Nb Nb Nb Mg O O O O O O O O O O O O Mg Nb Nb Nb Nb Mg O O O O O O", "substrate_atoms": 132, "positions_from_the_learned_potential_A": [[-10.78, 5.08, 6.94], [-8.98, 1.23, 6.67], [-8.98, 3.86, 6.67], [-8.98, 2.54, 8.33], [-10.78, 3.8, 8.51], [-10.78, 1.27, 8.51], [-10.78, 0.0, 10.38], [-8.98, 1.27, 10.3], [-8.98, 3.82, 10.3], [-8.98, 2.54, 12.09], [-10.78, 3.81, 12.09], [-10.78, 1.27, 12.09], [-10.78, 0.0, 13.89], [-8.98, 1.27, 13.89], [-8.98, 3.81, 13.89], [-8.98, 2.54, 15.68], [-10.78, 3.81, 15.68], [-10.78, 1.27, 15.68], [-10.78, 0.0, 17.48], [-8.98, 1.27, 17.48], [-8.98, 3.81, 17.48], [-8.98, 2.54, 19.28], [-10.78, 3.81, 19.28], [-10.78, 1.27, 19.28], [-10.82, 5.07, 21.08], [-9.07, 1.18, 21.27], [-9.0, 3.71, 20.99], [-8.82, 2.66, 22.89], [-10.59, 3.78, 22.98], [-11.33, 1.17, 23.2], [-10.47, 4.94, 24.68], [-9.03, 1.22, 24.4], [-8.61, 3.74, 24.86], [-7.18, 5.08, 6.94], [-5.39, 1.23, 6.67], [-5.39, 3.86, 6.67], [-5.39, 2.54, 8.33], [-7.18, 3.8, 8.51], [-7.18, 1.27, 8.51], [-7.19, 0.0, 10.38], [-5.39, 1.27, 10.3], [-5.39, 3.82, 10.3], [-5.39, 2.54, 12.09], [-7.19, 3.81, 12.09], [-7.19, 1.27, 12.09], [-7.19, 0.0, 13.89], [-5.39, 1.27, 13.89], [-5.39, 3.81, 13.89], [-5.39, 2.54, 15.68], [-7.19, 3.81, 15.68], [-7.19, 1.27, 15.68], [-7.19, 0.0, 17.48], [-5.39, 1.27, 17.48], [-5.39, 3.81, 17.48], [-5.39, 2.54, 19.28], [-7.19, 3.81, 19.28], [-7.19, 1.27, 19.28], [-7.16, 5.08, 21.02], [-5.39, 1.13, 20.95], [-5.38, 3.71, 21.12], [-5.3, 2.67, 23.0], [-7.32, 4.03, 22.78], [-7.01, 1.46, 22.85], [-7.11, 0.26, 24.54], [-5.34, 1.51, 24.87], [-5.46, 4.13, 24.32], [-3.59, 5.08, 6.94], [-1.8, 1.23, 6.67], [-1.8, 3.86, 6.67], [-1.79, 2.54, 8.33], [-3.59, 3.8, 8.51], [-3.59, 1.27, 8.51], [-3.59, 0.0, 10.38], [-1.8, 1.27, 10.3], [-1.8, 3.82, 10.3], [-1.8, 2.54, 12.09], [-3.59, 3.81, 12.09], [-3.59, 1.27, 12.09], [-3.59, 0.0, 13.89], [-1.8, 1.27, 13.89], [-1.8, 3.81, 13.89], [-1.8, 2.54, 15.68], [-3.59, 3.81, 15.68], [-3.59, 1.27, 15.68], [-3.59, 0.0, 17.48], [-1.8, 1.27, 17.48], [-1.8, 3.81, 17.48], [-1.8, 2.54, 19.28], [-3.59, 3.81, 19.28], [-3.59, 1.27, 19.28], [-3.63, 5.04, 21.08], [-1.82, 1.14, 21.13], [-1.73, 3.67, 21.02], [-1.84, 2.43, 22.79], [-3.38, 3.9, 22.87], [-3.72, 1.36, 22.84], [-3.73, 0.18, 24.74], [-1.8, 0.91, 24.3], [-2.93, 3.45, 25.38], [-14.37, 5.08, 6.94], [-12.57, 1.23, 6.67], [-12.57, 3.86, 6.67], [-12.57, 2.54, 8.33], [-14.37, 3.8, 8.51], [-14.37, 1.27, 8.51], [-0.0, 0.0, 10.38], [-12.57, 1.27, 10.3], [-12.57, 3.82, 10.3], [-12.57, 2.54, 12.09], [0.0, 3.81, 12.09], [0.0, 1.27, 12.09], [0.0, 0.0, 13.89], [-12.57, 1.27, 13.89], [-12.57, 3.81, 13.89], [-12.57, 2.54, 15.68], [0.0, 3.81, 15.68], [0.0, 1.27, 15.68], [0.0, 0.0, 17.48], [-12.57, 1.27, 17.48], [-12.57, 3.81, 17.48], [-12.57, 2.54, 19.28], [0.0, 3.81, 19.28], [0.0, 1.27, 19.28], [-14.34, 5.07, 21.06], [-12.54, 1.04, 20.83], [-12.62, 3.65, 21.28], [-12.63, 2.71, 23.17], [-0.23, 3.88, 23.09], [-14.19, 1.36, 22.71], [-14.35, 0.17, 24.6], [-13.72, 2.04, 25.06], [-12.44, 4.14, 24.77], [-10.01, 1.46, 45.16], [-7.23, 4.15, 45.17], [-0.2, 1.88, 44.98], [-2.67, 3.74, 44.98], [-12.17, 3.87, 45.02], [-5.07, 1.75, 45.01], [-1.44, 0.27, 44.46], [-10.97, 0.21, 44.34], [-6.27, 0.32, 44.34], [-13.47, 2.84, 43.95], [-3.78, 2.78, 43.95], [-8.62, 2.81, 43.9], [-12.3, 1.24, 43.43], [-4.94, 4.38, 43.43], [-9.71, 4.38, 43.4], [-7.53, 1.23, 43.4], [-0.05, 4.43, 43.44], [-2.82, 1.19, 43.44], [-2.79, 3.72, 42.25], [-0.08, 1.89, 42.25], [-7.42, 3.69, 42.23], [-9.82, 1.92, 42.23], [-4.96, 1.89, 42.16], [-12.28, 3.73, 42.16], [-8.62, 0.26, 41.89], [-3.71, 0.23, 41.76], [-13.53, 0.31, 41.76], [-6.32, 2.81, 41.09], [-10.92, 2.81, 41.09], [-1.44, 2.81, 40.97], [-5.1, 4.47, 40.7], [-12.14, 1.14, 40.7], [-2.56, 1.08, 40.66], [-0.31, 4.53, 40.66], [-7.25, 1.2, 40.61], [-9.99, 4.41, 40.61], [-10.0, 1.88, 39.43], [-7.24, 3.73, 39.43], [-0.3, 1.99, 39.39], [-2.57, 3.62, 39.38], [-12.12, 3.66, 39.33], [-5.11, 1.95, 39.33], [-1.43, 0.27, 39.1], [-10.92, 0.26, 38.99], [-6.32, 0.28, 38.99], [-13.51, 2.8, 38.26], [-3.73, 2.81, 38.26], [-8.62, 2.81, 38.15], [-12.3, 1.12, 37.92], [-4.93, 4.5, 37.92], [-9.76, 4.53, 37.86], [-7.48, 1.08, 37.86], [-0.05, 4.43, 37.82], [-2.81, 1.19, 37.82], [-2.81, 3.73, 36.62], [-0.05, 1.89, 36.62], [-7.47, 3.62, 36.58], [-9.76, 1.99, 36.58], [-4.93, 1.96, 36.52], [-12.3, 3.66, 36.52], [-8.62, 0.27, 36.29], [-3.73, 0.27, 36.18], [-13.51, 0.26, 36.18], [-6.32, 2.82, 35.45], [-10.92, 2.8, 35.45], [-1.43, 2.81, 35.34], [-5.11, 4.49, 35.11], [-12.13, 1.12, 35.11], [-2.57, 1.08, 35.05], [-0.3, 4.53, 35.05], [-7.24, 1.19, 35.01], [-10.0, 4.42, 35.01], [-10.0, 1.88, 33.81], [-7.24, 3.73, 33.81], [-0.3, 1.99, 33.76], [-2.57, 3.62, 33.76], [-12.12, 3.66, 33.71], [-5.11, 1.95, 33.7], [-1.43, 0.27, 33.48], [-10.92, 0.26, 33.37], [-6.32, 0.28, 33.37], [-13.51, 2.8, 32.64], [-3.73, 2.81, 32.64], [-8.62, 2.81, 32.53], [-12.3, 1.12, 32.3], [-4.93, 4.5, 32.3], [-9.76, 4.53, 32.24], [-7.48, 1.08, 32.24], [-0.05, 4.43, 32.2], [-2.81, 1.19, 32.2], [-2.81, 3.73, 31.01], [-0.05, 1.89, 30.97], [-7.49, 3.6, 30.95], [-9.78, 1.99, 30.99], [-4.93, 1.95, 30.87], [-12.31, 3.67, 30.89], [-8.6, 0.26, 30.69], [-3.73, 0.28, 30.56], [-13.53, 0.24, 30.57], [-6.35, 2.79, 29.79], [-10.86, 2.85, 29.84], [-1.44, 2.79, 29.71], [-5.13, 4.5, 29.51], [-12.14, 1.13, 29.47], [-2.54, 1.06, 29.44], [-0.31, 4.53, 29.42], [-7.27, 1.16, 29.41], [-9.98, 4.45, 29.45], [-9.93, 1.94, 28.24], [-7.27, 3.7, 28.16], [-0.2, 1.93, 27.86], [-2.52, 3.55, 28.17], [-12.2, 3.73, 28.04], [-5.18, 1.93, 28.07], [-1.5, 0.23, 27.84], [-11.02, 0.38, 27.88], [-6.25, 0.27, 27.8], [-13.44, 2.86, 26.82], [-3.65, 2.77, 26.98], [-8.62, 2.87, 26.84], [-11.88, 1.32, 26.54], [-4.99, 4.41, 26.78], [-10.02, 4.43, 26.7], [-7.46, 0.98, 26.55], [-0.2, 4.4, 26.48], [-2.96, 1.05, 26.62]], "relaxed_positions_A": [[-10.78, 5.08, 6.94], [-8.98, 1.23, 6.67], [-8.98, 3.86, 6.67], [-8.98, 2.54, 8.33], [-10.78, 3.8, 8.51], [-10.78, 1.27, 8.51], [-10.78, 0.0, 10.38], [-8.98, 1.27, 10.3], [-8.98, 3.82, 10.3], [-8.98, 2.54, 12.09], [-10.78, 3.81, 12.09], [-10.78, 1.27, 12.09], [-10.78, 0.0, 13.89], [-8.98, 1.27, 13.89], [-8.98, 3.81, 13.89], [-8.98, 2.54, 15.68], [-10.78, 3.81, 15.68], [-10.78, 1.27, 15.68], [-10.78, 0.0, 17.48], [-8.98, 1.27, 17.48], [-8.98, 3.81, 17.48], [-8.98, 2.54, 19.28], [-10.78, 3.81, 19.28], [-10.78, 1.27, 19.28], [-10.82, 5.06, 21.07], [-9.08, 1.17, 21.28], [-8.99, 3.71, 20.99], [-8.82, 2.67, 22.9], [-10.59, 3.79, 22.98], [-11.36, 1.18, 23.26], [-10.48, 4.94, 24.7], [-9.03, 1.21, 24.39], [-8.6, 3.72, 24.88], [-7.18, 5.08, 6.94], [-5.39, 1.23, 6.67], [-5.39, 3.86, 6.67], [-5.39, 2.54, 8.33], [-7.18, 3.8, 8.51], [-7.18, 1.27, 8.51], [-7.19, 0.0, 10.38], [-5.39, 1.27, 10.3], [-5.39, 3.82, 10.3], [-5.39, 2.54, 12.09], [-7.19, 3.81, 12.09], [-7.19, 1.27, 12.09], [-7.19, 0.0, 13.89], [-5.39, 1.27, 13.89], [-5.39, 3.81, 13.89], [-5.39, 2.54, 15.68], [-7.19, 3.81, 15.68], [-7.19, 1.27, 15.68], [-7.19, 0.0, 17.48], [-5.39, 1.27, 17.48], [-5.39, 3.81, 17.48], [-5.39, 2.54, 19.28], [-7.19, 3.81, 19.28], [-7.19, 1.27, 19.28], [-7.16, 5.08, 21.02], [-5.39, 1.12, 20.95], [-5.38, 3.7, 21.12], [-5.29, 2.67, 23.0], [-7.32, 4.04, 22.79], [-7.01, 1.48, 22.86], [-7.11, 0.26, 24.54], [-5.33, 1.53, 24.89], [-5.46, 4.15, 24.32], [-3.59, 5.08, 6.94], [-1.8, 1.23, 6.67], [-1.8, 3.86, 6.67], [-1.79, 2.54, 8.33], [-3.59, 3.8, 8.51], [-3.59, 1.27, 8.51], [-3.59, 0.0, 10.38], [-1.8, 1.27, 10.3], [-1.8, 3.82, 10.3], [-1.8, 2.54, 12.09], [-3.59, 3.81, 12.09], [-3.59, 1.27, 12.09], [-3.59, 0.0, 13.89], [-1.8, 1.27, 13.89], [-1.8, 3.81, 13.89], [-1.8, 2.54, 15.68], [-3.59, 3.81, 15.68], [-3.59, 1.27, 15.68], [-3.59, 0.0, 17.48], [-1.8, 1.27, 17.48], [-1.8, 3.81, 17.48], [-1.8, 2.54, 19.28], [-3.59, 3.81, 19.28], [-3.59, 1.27, 19.28], [-3.63, 5.04, 21.08], [-1.82, 1.13, 21.14], [-1.73, 3.65, 21.02], [-1.83, 2.42, 22.8], [-3.38, 3.91, 22.88], [-3.72, 1.36, 22.84], [-3.73, 0.18, 24.74], [-1.8, 0.91, 24.32], [-2.93, 3.45, 25.39], [-14.37, 5.08, 6.94], [-12.57, 1.23, 6.67], [-12.57, 3.86, 6.67], [-12.57, 2.54, 8.33], [-14.37, 3.8, 8.51], [-14.37, 1.27, 8.51], [-0.0, 0.0, 10.38], [-12.57, 1.27, 10.3], [-12.57, 3.82, 10.3], [-12.57, 2.54, 12.09], [0.0, 3.81, 12.09], [0.0, 1.27, 12.09], [0.0, 0.0, 13.89], [-12.57, 1.27, 13.89], [-12.57, 3.81, 13.89], [-12.57, 2.54, 15.68], [0.0, 3.81, 15.68], [0.0, 1.27, 15.68], [0.0, 0.0, 17.48], [-12.57, 1.27, 17.48], [-12.57, 3.81, 17.48], [-12.57, 2.54, 19.28], [0.0, 3.81, 19.28], [0.0, 1.27, 19.28], [-14.35, 5.06, 21.06], [-12.53, 1.04, 20.85], [-12.62, 3.64, 21.28], [-12.63, 2.72, 23.17], [-0.23, 3.89, 23.09], [-14.19, 1.36, 22.71], [-14.34, 0.18, 24.6], [-13.74, 2.06, 25.07], [-12.44, 4.14, 24.79], [-10.02, 1.47, 45.18], [-7.24, 4.15, 45.19], [-0.21, 1.88, 45.0], [-2.68, 3.74, 45.0], [-12.18, 3.87, 45.03], [-5.08, 1.75, 45.03], [-1.44, 0.27, 44.48], [-10.98, 0.21, 44.36], [-6.28, 0.32, 44.36], [-13.47, 2.84, 43.97], [-3.78, 2.78, 43.97], [-8.63, 2.81, 43.92], [-12.31, 1.24, 43.45], [-4.94, 4.38, 43.45], [-9.72, 4.38, 43.42], [-7.54, 1.23, 43.42], [-0.05, 4.43, 43.45], [-2.83, 1.19, 43.46], [-2.8, 3.73, 42.27], [-0.08, 1.9, 42.27], [-7.42, 3.69, 42.25], [-9.83, 1.93, 42.24], [-4.96, 1.89, 42.18], [-12.29, 3.74, 42.18], [-8.63, 0.27, 41.91], [-3.71, 0.23, 41.78], [-13.54, 0.31, 41.78], [-6.33, 2.81, 41.11], [-10.93, 2.81, 41.11], [-1.44, 2.81, 40.99], [-5.11, 4.48, 40.72], [-12.14, 1.14, 40.72], [-2.57, 1.09, 40.68], [-0.32, 4.53, 40.68], [-7.25, 1.21, 40.63], [-10.0, 4.41, 40.63], [-10.01, 1.89, 39.45], [-7.25, 3.73, 39.45], [-0.31, 2.0, 39.4], [-2.58, 3.62, 39.4], [-12.13, 3.66, 39.35], [-5.12, 1.95, 39.35], [-1.44, 0.27, 39.12], [-10.93, 0.26, 39.01], [-6.33, 0.28, 39.01], [-13.52, 2.8, 38.28], [-3.74, 2.81, 38.28], [-8.63, 2.81, 38.17], [-12.31, 1.12, 37.94], [-4.94, 4.5, 37.94], [-9.77, 4.54, 37.88], [-7.49, 1.08, 37.88], [-0.06, 4.43, 37.84], [-2.82, 1.19, 37.84], [-2.82, 3.73, 36.64], [-0.06, 1.89, 36.64], [-7.48, 3.62, 36.6], [-9.77, 2.0, 36.6], [-4.94, 1.96, 36.53], [-12.31, 3.66, 36.54], [-8.63, 0.27, 36.31], [-3.74, 0.27, 36.2], [-13.52, 0.26, 36.2], [-6.33, 2.82, 35.47], [-10.93, 2.8, 35.47], [-1.44, 2.81, 35.36], [-5.12, 4.49, 35.13], [-12.13, 1.12, 35.13], [-2.58, 1.08, 35.07], [-0.31, 4.54, 35.07], [-7.25, 1.19, 35.02], [-10.01, 4.43, 35.03], [-10.01, 1.89, 33.83], [-7.25, 3.73, 33.83], [-0.31, 2.0, 33.78], [-2.58, 3.62, 33.78], [-12.13, 3.66, 33.73], [-5.12, 1.95, 33.72], [-1.44, 0.27, 33.5], [-10.93, 0.26, 33.39], [-6.33, 0.28, 33.39], [-13.52, 2.8, 32.66], [-3.74, 2.81, 32.65], [-8.63, 2.81, 32.55], [-12.31, 1.12, 32.32], [-4.94, 4.5, 32.32], [-9.77, 4.54, 32.26], [-7.49, 1.08, 32.26], [-0.06, 4.43, 32.22], [-2.82, 1.19, 32.22], [-2.83, 3.73, 31.02], [-0.05, 1.89, 30.99], [-7.49, 3.61, 30.97], [-9.79, 2.0, 31.01], [-4.94, 1.95, 30.9], [-12.32, 3.67, 30.91], [-8.61, 0.27, 30.7], [-3.75, 0.28, 30.58], [-13.53, 0.24, 30.58], [-6.36, 2.8, 29.81], [-10.87, 2.84, 29.85], [-1.45, 2.8, 29.73], [-5.13, 4.49, 29.53], [-12.14, 1.14, 29.49], [-2.55, 1.06, 29.45], [-0.3, 4.53, 29.43], [-7.27, 1.16, 29.43], [-10.0, 4.46, 29.47], [-9.94, 1.95, 28.26], [-7.27, 3.7, 28.19], [-0.2, 1.93, 27.88], [-2.54, 3.55, 28.17], [-12.21, 3.75, 28.05], [-5.18, 1.92, 28.09], [-1.5, 0.23, 27.84], [-11.03, 0.37, 27.88], [-6.25, 0.27, 27.82], [-13.45, 2.87, 26.83], [-3.66, 2.77, 26.98], [-8.61, 2.87, 26.86], [-11.89, 1.33, 26.55], [-5.01, 4.4, 26.79], [-10.02, 4.44, 26.71], [-7.45, 0.98, 26.56], [-0.21, 4.4, 26.48], [-2.98, 1.05, 26.63]], "largest_force_eV_per_A": 0.02}, "notes_on_the_results": {"warnings": ["The joined cell has rearranged, moving an atom of O in ZrO₂ by 1.5 Å, and another search could end elsewhere.", "The crystals have begun to react or mix, and the values include that. These atoms have lost at least half of their shortest bonds to their own crystal, and are bonded to the other: 1 O of ZrO₂ (from Zr to Nb).", "Alone, the slab of MgNb₂O₆ has rearranged, moving an atom of O by 1.5 Å. Its bare levels are that slab's, and the work is measured against it."]}, "run_times": ["structure search with the learned potential PET-MAD and D3 (258 atoms): 1,555 s on 16 vCPUs (AMD EPYC).", "r²SCAN+rVV10 potentials and edges of a bulk crystal in our DFT code, 2 runs (3 to 36 atoms): 3 to 7 s each on 16 vCPUs (AMD EPYC).", "HSE06 band edges of a bulk crystal in our DFT code (3 atoms): 7 s on 16 vCPUs (Intel Xeon).", "HSE06 band edges of a bulk crystal in our DFT code (36 atoms): 15 s on 60 vCPUs (AMD EPYC).", "r²SCAN+rVV10 relaxation of a slab in our DFT code, 3 runs (126 to 258 atoms): 152 to 1,252 s each on 16 vCPUs (AMD EPYC, Intel Xeon).", "r²SCAN+rVV10 single point of a slab in our DFT code, 3 runs (126 to 258 atoms): 88 to 288 s each on 16 vCPUs (Intel Xeon)."]}